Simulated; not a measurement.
{"material": "Fd-3m MgAl₂O₄(111) on P3₁21 BaZnO₂(0001)", "family": "junctions of semiconductors and insulators", "design": {"substrate": "BaZnO2", "film": "MgAl2O4", "fit": 1}, "method": "One abrupt interface between two stoichiometric slabs in vacuum, at 0 K, with the film strained to the substrate. Indices are on the axes of each space group's standard setting. Each crystal was relaxed beforehand in r²SCAN+rVV10 in VASP. The learned potential PET-MAD ranked its faces and endings, and with D3 chose the arrangement, and but for magnetic metals and some other magnets set the film's thinning and inner displacements and each slab's far face, which DFT holds as they are. r²SCAN+rVV10 in our DFT code (PAW, 480 eV, dipole correction) relaxed up to 6 Å on each side of the interface, and the same atoms of each slab alone, for up to three pairs of endings. The values are those of the pair with the highest work of separation less the cost of its two cuts, which is the potential's less what the bare slabs gain in DFT. Band edges are those of the unstrained bulk crystals in HSE06, plus any spin–orbit shift from r²SCAN in VASP, lined up by the atoms' potentials in each slab's middle, and followed to the interface along any field there.", "check_against_measurements": {"summary": "The valence offsets were compared with published measurements on 103 pairs, whatever face was measured, and the conduction offsets on 40, many of them derived from measured gaps. They were 0.91 and 0.93 eV off (root mean square). Half of the valence offsets were within 0.38 eV, but 19 missed by over 1 eV, and the worst by 3.9 eV. Sorted afterwards, those with a face that is said to be made neutral by a partly filled plane, or with a warning of a field, did no better than predicting no change, and those with a gap of over 6 eV were about 1.2 eV off. The work and the dipole are unchecked. About a fifth of the library was added after this comparison: most of its magnets, ordered alloys and semimetals, every crystal of over 24 atoms, and those with Pr, Nd or a noble gas.", "properties": {"valence offset": {"bar": "missed, with a mean error in a change of 0.92 eV, against a bar of 0.35 and 1.76 for predicting no change", "least_change_taken_as_resolved": "0.95 eV"}, "conduction offset": {"bar": "missed, with a mean error in a change of 0.70 eV, against a bar of 0.35 and 1.42 for predicting no change", "least_change_taken_as_resolved": "0.95 eV"}}}, "known_limit": "Our DFT code often warns that a k-mesh, which is shifted off Γ, lacks the crystal's symmetry. For 107 bulk crystals with that warning, the HSE06 gaps were within 0.1 eV of VASP's. Its effect on the slabs is untested.", "warnings": ["Nothing tests how far the two crystals would react in time, or whether this interface could be grown. Other faces, endings or oxygen contents can give very different values."], "caution": "Some of these results are doubtful; see the notes after them.", "substrate": {"formula": "BaZnO2", "space_group": "P3_121", "lattice_lengths_A": [5.863, 5.863, 6.701], "face": "(0001)", "cells_in_the_ending": 2, "outer_planes_before_relaxing": "O, Zn₂ at 0.8 Å, Ba₂O₂ at 1.8 Å, O₂ at 2.2 Å", "on_the_relaxed_bare_face": "each element's outermost atom lies at a depth of 0.0 Å for O, 0.2 Å for Zn and 0.7 Å for Ba", "hse06_gap_eV": 3.98, "r2scan_rvv10_gap_without_spin_orbit_coupling_eV": 2.82, "spin_orbit_coupling_included": true, "bare_ionisation_energy_eV": 5.79, "bare_electron_affinity_eV": 1.81}, "film": {"formula": "MgAl2O4", "space_group": "Fd-3m", "lattice_lengths_A": [8.062, 8.062, 8.062], "face": "(111)", "cells_in_the_ending": 2, "outer_planes_before_relaxing": "Al, Mg₂ at 0.6 Å, O₈ at 1.3 Å, Al₆ at 2.3 Å", "on_the_relaxed_bare_face": "each element's outermost atom lies at a depth of 0.0 Å for Al, 0.3 Å for Mg and 0.5 Å for O", "note": "The lattice lengths are the unstrained crystal's, and the bare levels the strained film's.", "hse06_gap_eV": 7.27, "r2scan_rvv10_gap_without_spin_orbit_coupling_eV": 6.22, "spin_orbit_coupling_included": false, "bare_ionisation_energy_eV": 5.76, "bare_electron_affinity_eV": -1.51}, "fit": "2 cells of MgAl₂O₄(111) on 2 of BaZnO₂(0001), with [1-10] along [11-20], in 59.5 Å² and 184 atoms; the film is strained by +2.9% and +2.9% in the plane and −1.1% along its normal", "values": {"valence_offset_eV": -0.56, "conduction_offset_eV": 2.73, "work_of_separation_J_per_m2": 2.87, "shortest_distance_across_A": 1.72, "interface_dipole_eV": -0.59, "alignment": "straddling (type I), with the lower conduction edge in BaZnO₂ and the higher valence edge in BaZnO₂"}, "standard_errors": {}, "definitions": {"valence_offset_eV": "The film's valence edge less the substrate's.", "conduction_offset_eV": "The film's conduction edge less the substrate's.", "work_of_separation_J_per_m2": "The energy to part the interface into two relaxed slabs, with the film still strained.", "shortest_distance_across_A": "The shortest distance between an atom of the substrate and one of the film.", "interface_dipole_eV": "How far joining raises the film's levels against the substrate's, from where a common vacuum level puts them."}, "search": ["the learned potential PET-MAD, with D3's dispersion, relaxed 48 placings of 3 pairs of endings, and has a work of separation of 2.92 J/m² for this one", "BaZnO₂(0001) is made neutral by a partly filled outer plane, and ends, before relaxing and in 2 cells of its face, in O, Zn₂ at 0.8 Å, Ba₂O₂ at 1.8 Å, O₂ at 2.2 Å", "MgAl₂O₄(111) is made neutral by a partly filled outer plane, and ends, before relaxing and in 2 cells of its face, in Al, Mg₂ at 0.6 Å, O₈ at 1.3 Å, Al₆ at 2.3 Å"], "other_endings": ["in the same DFT with BaZnO₂ ending in Ba₂O, O₂ at 0.6 Å, Zn₂ at 1.4 Å, Ba₂O₂ at 2.4 Å, which ranks 0.18 J/m² behind: valence offset +0.08 eV, conduction offset +3.37 eV, dipole +1.48 eV and work of separation 2.69 J/m², with a bare ionisation energy of 4.36 eV for BaZnO₂ and Al–O nearest across (its joined cell's furthest atom, of O, moved 0.74 Å; less sure, for states deep in a bare slab's gap)", "in the same DFT with BaZnO₂ ending in BaO₂, Zn₂ at 1.1 Å, Ba₂O₂ at 2.1 Å, O₂ at 2.5 Å, which ranks 0.58 J/m² behind: valence offset +1.21 eV, conduction offset +4.50 eV, dipole +1.63 eV and work of separation 2.20 J/m², with a bare ionisation energy of 5.34 eV for BaZnO₂ and Al–O nearest across (its joined cell's furthest atom, of O, moved 0.98 Å; less sure, for states deep in a bare slab's gap and the start of a reaction or of mixing)"], "bonding": "shortest distance across 1.72 Å (Al–O, the film's atom first); contacts within 1.17 times their covalent radii and 0.7 Å of both atoms' shortest: Al–O 3.4 per nm² at 1.72–1.78 Å, O–Zn 5.0 per nm² at 1.95–2.10 Å, Mg–O 6.7 per nm² at 2.20–2.30 Å, Al–Zn 3.4 per nm² at 2.58–2.69 Å, O–Ba 1.7 per nm² at 2.67 Å", "structure": {"cell_A": [[5.863, 0.0, 0.0], [0.0, 10.155, 0.0], [0.0, 0.0, 51.2]], "symbols": "O Ba Ba O O Zn Zn O O Ba Ba O O Zn Zn O O Ba Ba O O Zn Zn O O Ba Ba O O Zn Zn O O Ba Ba O O Zn Zn O O Ba Ba O O Zn Zn O O Ba Ba O O Zn Zn O O Ba Ba O O Zn Zn O O Ba Ba O O Zn Zn O Al Mg Mg O O O O O O O O Al Al Al Al Al Al O O O O O O O O Mg Mg Al Al Mg Mg O O O O O O O O Al Al Al Al Al Al O O O O O O O O Mg Mg Al Al Mg Mg O O O O O O O O Al Al Al Al Al Al O O O O O O O O Mg Mg Al Al Mg Mg O O O O O O O O Al Al Al Al Al Al O O O O O O O O Mg Mg Al", "substrate_atoms": 72, "positions_from_the_learned_potential_A": [[0.48, 2.33, 6.91], [1.73, 0.1, 7.07], [5.31, 4.64, 6.84], [3.47, 3.7, 7.9], [0.63, 8.07, 7.45], [4.93, 8.24, 8.37], [1.76, 3.04, 8.16], [3.65, 9.53, 8.76], [0.68, 4.42, 9.06], [4.81, 1.91, 9.21], [1.96, 6.72, 9.28], [1.62, 1.46, 9.48], [4.55, 6.75, 9.59], [2.48, 10.13, 10.33], [5.26, 5.14, 10.37], [1.67, 8.64, 11.21], [4.51, 3.64, 11.3], [4.89, 8.45, 11.59], [1.89, 3.33, 11.46], [3.77, 0.65, 11.73], [0.81, 5.74, 11.76], [4.65, 2.1, 12.61], [1.72, 7.18, 12.61], [3.44, 7.22, 13.44], [0.51, 2.15, 13.44], [2.03, 0.0, 13.72], [4.96, 5.08, 13.72], [3.44, 2.93, 14.0], [0.51, 8.01, 14.0], [4.65, 8.05, 14.84], [1.72, 2.97, 14.84], [3.75, 9.52, 15.68], [0.82, 4.44, 15.68], [4.85, 1.76, 15.96], [1.92, 6.83, 15.96], [1.6, 1.51, 16.23], [4.54, 6.59, 16.23], [2.43, 0.0, 17.07], [5.36, 5.08, 17.07], [1.6, 8.64, 17.91], [4.54, 3.56, 17.91], [4.85, 8.4, 18.19], [1.92, 3.32, 18.19], [3.75, 0.63, 18.47], [0.82, 5.71, 18.47], [4.65, 2.1, 19.31], [1.72, 7.18, 19.31], [3.44, 7.22, 20.15], [0.51, 2.15, 20.15], [2.03, 0.0, 20.42], [4.96, 5.08, 20.42], [3.44, 2.93, 20.7], [0.51, 8.01, 20.7], [4.66, 8.02, 21.51], [1.71, 2.94, 21.56], [3.78, 9.48, 22.41], [0.79, 4.33, 22.5], [4.85, 1.8, 22.67], [2.02, 6.68, 22.69], [1.54, 1.37, 22.87], [4.64, 6.49, 22.78], [2.35, 10.03, 23.72], [5.27, 4.98, 23.82], [1.72, 8.59, 24.86], [5.11, 3.36, 24.99], [5.05, 8.66, 24.7], [2.07, 3.05, 25.06], [3.57, 0.69, 25.05], [5.31, 6.09, 25.48], [4.78, 1.66, 26.17], [1.2, 6.89, 26.08], [2.47, 5.67, 25.07], [5.68, 7.8, 44.36], [5.67, 4.33, 44.01], [2.74, 9.63, 43.93], [1.35, 3.57, 43.38], [5.67, 6.23, 43.7], [4.13, 3.56, 43.39], [4.3, 8.56, 43.75], [2.74, 1.18, 43.34], [1.19, 8.56, 43.75], [5.67, 1.03, 43.36], [2.74, 6.11, 43.35], [1.38, 6.89, 42.39], [5.67, 9.68, 42.35], [4.11, 6.88, 42.39], [4.19, 1.95, 42.52], [2.74, 4.36, 42.56], [1.29, 1.95, 42.52], [5.67, 7.83, 41.65], [2.74, 2.78, 41.44], [4.07, 5.43, 41.27], [5.67, 2.5, 41.3], [1.41, 5.43, 41.27], [1.1, 0.24, 41.28], [2.74, 7.69, 41.36], [4.38, 0.24, 41.28], [5.67, 4.38, 40.75], [2.74, 9.56, 40.7], [5.67, 1.07, 40.11], [2.74, 6.09, 40.09], [5.67, 7.82, 39.57], [2.74, 2.74, 39.53], [1.44, 6.87, 38.89], [5.67, 9.7, 38.89], [4.04, 6.88, 38.89], [4.38, 1.79, 38.89], [2.74, 4.62, 38.89], [1.11, 1.8, 38.89], [5.67, 4.43, 38.78], [2.74, 9.51, 38.78], [1.27, 0.2, 37.81], [5.67, 2.74, 37.81], [4.21, 0.2, 37.81], [4.21, 5.28, 37.81], [2.74, 7.82, 37.81], [1.27, 5.28, 37.81], [5.67, 1.05, 36.83], [2.74, 6.12, 36.83], [4.04, 8.76, 36.72], [5.67, 5.93, 36.72], [1.44, 8.76, 36.72], [1.1, 3.68, 36.72], [2.74, 0.85, 36.72], [4.37, 3.68, 36.72], [5.67, 7.82, 36.12], [2.74, 2.74, 36.12], [5.67, 4.43, 35.51], [2.74, 9.51, 35.51], [5.67, 1.05, 34.89], [2.74, 6.12, 34.89], [1.44, 0.1, 34.29], [5.67, 2.93, 34.29], [4.04, 0.11, 34.29], [4.38, 5.18, 34.29], [2.74, 8.01, 34.29], [1.11, 5.18, 34.29], [5.67, 7.82, 34.18], [2.74, 2.74, 34.18], [1.27, 3.58, 33.2], [5.67, 6.12, 33.2], [4.21, 3.59, 33.21], [4.21, 8.66, 33.2], [2.74, 1.05, 33.2], [1.27, 8.66, 33.21], [5.67, 4.43, 32.23], [2.74, 9.51, 32.23], [4.04, 1.99, 32.12], [5.67, 9.32, 32.12], [1.44, 1.99, 32.12], [1.1, 7.07, 32.12], [2.74, 4.24, 32.12], [4.37, 7.06, 32.12], [5.68, 1.04, 31.52], [2.75, 6.12, 31.52], [5.67, 7.84, 30.92], [2.73, 2.72, 30.91], [5.67, 4.35, 30.27], [2.76, 9.49, 30.25], [1.46, 3.47, 29.7], [5.61, 6.28, 29.77], [4.02, 3.46, 29.72], [4.41, 8.53, 29.64], [2.75, 1.23, 29.73], [1.13, 8.49, 29.72], [5.7, 1.02, 29.59], [2.74, 6.22, 29.54], [1.18, 6.84, 28.78], [5.75, 9.51, 28.51], [4.23, 6.98, 28.64], [4.22, 1.83, 28.7], [2.71, 4.34, 28.57], [1.3, 1.81, 28.55], [0.03, 7.75, 27.6], [2.78, 2.7, 27.59], [4.08, 5.25, 27.66], [5.7, 2.6, 27.61], [1.34, 5.32, 27.65], [1.22, 0.23, 27.58], [3.21, 7.62, 27.11], [4.32, 0.22, 27.61], [5.63, 4.39, 26.84], [2.7, 9.6, 26.66], [3.68, 6.15, 26.19]], "relaxed_positions_A": [[0.48, 2.33, 6.91], [1.73, 0.1, 7.07], [5.31, 4.64, 6.84], [3.47, 3.7, 7.9], [0.63, 8.07, 7.45], [4.93, 8.24, 8.37], [1.76, 3.04, 8.16], [3.65, 9.53, 8.76], [0.68, 4.42, 9.06], [4.81, 1.91, 9.21], [1.96, 6.72, 9.28], [1.62, 1.46, 9.48], [4.55, 6.75, 9.59], [2.48, 10.13, 10.33], [5.26, 5.14, 10.37], [1.67, 8.64, 11.21], [4.51, 3.64, 11.3], [4.89, 8.45, 11.59], [1.89, 3.33, 11.46], [3.77, 0.65, 11.73], [0.81, 5.74, 11.76], [4.65, 2.1, 12.61], [1.72, 7.18, 12.61], [3.44, 7.22, 13.44], [0.51, 2.15, 13.44], [2.03, 0.0, 13.72], [4.96, 5.08, 13.72], [3.44, 2.93, 14.0], [0.51, 8.01, 14.0], [4.65, 8.05, 14.84], [1.72, 2.97, 14.84], [3.75, 9.52, 15.68], [0.82, 4.44, 15.68], [4.85, 1.76, 15.96], [1.92, 6.83, 15.96], [1.6, 1.51, 16.23], [4.54, 6.59, 16.23], [2.43, 0.0, 17.07], [5.36, 5.08, 17.07], [1.6, 8.64, 17.91], [4.54, 3.56, 17.91], [4.85, 8.4, 18.19], [1.92, 3.32, 18.19], [3.75, 0.63, 18.47], [0.82, 5.71, 18.47], [4.65, 2.1, 19.31], [1.72, 7.18, 19.31], [3.44, 7.22, 20.15], [0.51, 2.15, 20.15], [2.03, 0.0, 20.42], [4.96, 5.08, 20.42], [3.44, 2.93, 20.7], [0.51, 8.01, 20.7], [4.66, 8.02, 21.51], [1.71, 2.94, 21.56], [3.78, 9.48, 22.41], [0.79, 4.34, 22.49], [4.84, 1.79, 22.67], [2.01, 6.71, 22.69], [1.53, 1.38, 22.88], [4.63, 6.49, 22.78], [2.34, 10.03, 23.72], [5.28, 4.98, 23.82], [1.72, 8.59, 24.85], [5.1, 3.36, 24.98], [5.03, 8.66, 24.73], [2.06, 3.04, 25.04], [3.57, 0.7, 25.04], [5.32, 6.09, 25.48], [4.76, 1.67, 26.18], [1.2, 6.88, 26.08], [2.48, 5.67, 25.05], [5.67, 7.8, 44.37], [5.67, 4.33, 44.02], [2.74, 9.63, 43.93], [1.34, 3.56, 43.39], [5.67, 6.23, 43.7], [4.13, 3.56, 43.4], [4.3, 8.56, 43.75], [2.73, 1.18, 43.34], [1.19, 8.56, 43.75], [5.67, 1.03, 43.36], [2.74, 6.11, 43.36], [1.38, 6.89, 42.39], [5.67, 9.68, 42.35], [4.1, 6.88, 42.39], [4.19, 1.95, 42.52], [2.74, 4.36, 42.56], [1.28, 1.95, 42.52], [5.67, 7.83, 41.66], [2.74, 2.78, 41.44], [4.07, 5.43, 41.28], [5.67, 2.5, 41.3], [1.41, 5.43, 41.28], [1.09, 0.24, 41.29], [2.74, 7.69, 41.37], [4.38, 0.24, 41.29], [5.67, 4.38, 40.75], [2.74, 9.56, 40.7], [5.67, 1.07, 40.12], [2.74, 6.09, 40.09], [5.67, 7.82, 39.58], [2.74, 2.73, 39.53], [1.44, 6.87, 38.9], [5.67, 9.7, 38.89], [4.03, 6.87, 38.89], [4.37, 1.79, 38.9], [2.74, 4.62, 38.89], [1.1, 1.8, 38.89], [5.67, 4.43, 38.79], [2.74, 9.51, 38.79], [1.27, 0.2, 37.81], [5.67, 2.74, 37.81], [4.2, 0.2, 37.81], [4.2, 5.28, 37.81], [2.74, 7.82, 37.81], [1.27, 5.28, 37.81], [5.67, 1.05, 36.84], [2.74, 6.12, 36.84], [4.03, 8.76, 36.73], [5.67, 5.93, 36.73], [1.44, 8.76, 36.73], [1.1, 3.68, 36.73], [2.74, 0.85, 36.73], [4.37, 3.68, 36.73], [5.67, 7.82, 36.12], [2.74, 2.74, 36.12], [5.67, 4.43, 35.51], [2.74, 9.51, 35.51], [5.67, 1.05, 34.9], [2.74, 6.12, 34.9], [1.44, 0.1, 34.29], [5.67, 2.93, 34.29], [4.03, 0.11, 34.29], [4.37, 5.18, 34.29], [2.74, 8.01, 34.29], [1.1, 5.18, 34.29], [5.67, 7.82, 34.19], [2.74, 2.74, 34.19], [1.27, 3.58, 33.21], [5.67, 6.12, 33.21], [4.2, 3.58, 33.21], [4.2, 8.66, 33.21], [2.74, 1.05, 33.21], [1.27, 8.66, 33.21], [5.67, 4.43, 32.24], [2.74, 9.51, 32.24], [4.03, 1.99, 32.13], [5.67, 9.32, 32.13], [1.44, 1.99, 32.13], [1.1, 7.07, 32.13], [2.74, 4.24, 32.13], [4.37, 7.06, 32.13], [5.67, 1.04, 31.52], [2.74, 6.12, 31.52], [5.67, 7.84, 30.93], [2.72, 2.72, 30.91], [5.66, 4.36, 30.28], [2.76, 9.49, 30.25], [1.46, 3.46, 29.69], [5.61, 6.28, 29.77], [4.01, 3.46, 29.72], [4.41, 8.53, 29.64], [2.75, 1.23, 29.73], [1.13, 8.49, 29.72], [5.7, 1.02, 29.59], [2.74, 6.21, 29.54], [1.18, 6.83, 28.78], [5.75, 9.51, 28.51], [4.23, 6.97, 28.64], [4.22, 1.82, 28.7], [2.71, 4.35, 28.57], [1.3, 1.81, 28.55], [0.04, 7.75, 27.59], [2.78, 2.69, 27.58], [4.09, 5.25, 27.65], [5.7, 2.6, 27.61], [1.34, 5.32, 27.64], [1.22, 0.23, 27.58], [3.22, 7.61, 27.09], [4.32, 0.22, 27.6], [5.64, 4.39, 26.85], [2.7, 9.6, 26.67], [3.69, 6.13, 26.18]], "largest_force_eV_per_A": 0.078}, "notes_on_the_results": {"warnings": ["BaZnO₂'s bare levels, and so the dipole, are those of its partly filled plane, and may be far from a real surface's. So may the line-up, where the crystals hardly bond.", "Alone, the slab of MgAl₂O₄ has states deep in its gap, as a face that isn't fully reconstructed does. Its bare levels, the dipole and the work may therefore be far from a real surface's, and so may the line-up where the crystals hardly bond.", "The joined cell has rearranged, moving an atom of O in BaZnO₂ by 2.6 Å, and another search could end elsewhere.", "Alone, the slab of BaZnO₂ has rearranged, moving an atom of O by 2.4 Å, much as in the joined cell. Its bare levels are that slab's, and the work is measured against it."]}, "run_times": ["structure search with the learned potential PET-MAD and D3 (184 atoms): 609 s on 16 vCPUs (Intel Xeon).", "r²SCAN+rVV10 potentials and edges of a bulk crystal in our DFT code, 2 runs (12 to 14 atoms): 4 to 10 s each on 16 vCPUs (AMD EPYC, Intel Xeon).", "HSE06 band edges of a bulk crystal in our DFT code, 2 runs (12 to 14 atoms): 11 to 13 s each on 16 vCPUs (AMD EPYC, Intel Xeon).", "r²SCAN+rVV10 relaxation of a slab in our DFT code, 7 runs (72 to 184 atoms): 86 to 1,646 s each on 16 vCPUs (AMD EPYC, Intel Xeon).", "r²SCAN+rVV10 single point of a slab in our DFT code, 7 runs (72 to 184 atoms): 39 to 288 s each on 16 vCPUs (AMD EPYC, Intel Xeon)."]}